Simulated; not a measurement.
{"material": "Pmmn CuTe(001) on Ibam SiSe₂(100)", "family": "metals on semiconductors and insulators", "design": {"substrate": "SiSe2", "film": "CuTe", "fit": 1}, "method": "One abrupt interface between two stoichiometric slabs in vacuum, at 0 K, with the film strained to the substrate. Indices are on the axes of each space group's standard setting. Each crystal was relaxed beforehand in r²SCAN+rVV10 in VASP. The learned potential PET-MAD ranked its faces and endings, and with D3 chose the arrangement, and but for magnetic metals and some other magnets set the film's thinning and inner displacements and each slab's far face, which DFT holds as they are. r²SCAN+rVV10 in our DFT code (PAW, 480 eV, dipole correction) relaxed up to 6 Å on each side of the interface, and the same atoms of each slab alone, for up to three pairs of endings. The values are those of the pair with the highest work of separation less the cost of its two cuts, which is the potential's less what the bare slabs gain in DFT. Band edges are those of the unstrained bulk crystals in HSE06, plus any spin–orbit shift from r²SCAN in VASP, lined up by the atoms' potentials in each slab's middle, and followed to the interface along any field there.", "check_against_measurements": {"summary": "The barriers were compared with published measurements on 249 pairs, whatever face was measured and with a pair's two barriers related by its measured gap, and were 0.45 eV off for electrons and 0.53 for holes (root mean square), with the largest misses on wide gaps. Their differences between two substrates under one metal beat predicting none, though for electrons only narrowly without the gaps of over 5 eV, but those between two metals on one substrate didn't: they were 0.44 eV off against 0.38, though 70% of those measured at 0.2 eV or more had the right sign. The works were compared with those of 62 pairs, mostly from liquid drops on ceramics or glass and then raised by 28% (the median by which the solid metals' calculated surface energies exceed their liquids' measured surface tensions), and were 0.76 J/m² too high on average, most of all on nitrides, SiC and diamond, and their differences were worse than predicting none (1.04 against 0.54 J/m²). The dipole is unchecked. Where two metals' barriers were calculated to differ by 0.65 eV or more, the measured difference was typically a third of that, so a ranking of metals is the calculation's, and may not hold in real contacts. The 25 electron barriers that were calculated at 0.6 eV or less, with 1.5 eV or more for holes, were 0.5 eV too low on average. About a fifth of the library was added after this comparison: most of its magnets, ordered alloys and semimetals, every crystal of over 24 atoms, and those with Pr, Nd or a noble gas. Eleven electron barriers with those metals, seven of them Cr's, were then 0.77 eV off, or 0.43 without Cr on BN, which was 2.2 eV too low. Three more were stopped unfinished.", "properties": {"electron barrier": {"bar": "missed, with an error in a change of substrate of 0.63 eV, against a bar of 0.40 and 1.31 for predicting no change", "least_change_taken_as_resolved": "0.65 eV"}, "hole barrier": {"bar": "missed, with an error in a change of substrate of 0.80 eV, against a bar of 0.40 and 1.71 for predicting no change", "least_change_taken_as_resolved": "0.8 eV"}}, "failed": {"a barrier's change between two metals on one substrate": "an error of 0.44 eV, against a bar of 0.40 and 0.38 for predicting no change", "work of separation": "an error in a change of 1.04 J/m², against a bar of 0.45 and 0.54 for predicting no change"}}, "warnings": ["Nothing tests how far the two crystals would react in time, or whether this interface could be grown. Other faces, endings or oxygen contents can give very different values."], "caution": "Some of these results are doubtful; see the notes after them.", "substrate": {"formula": "SiSe2", "space_group": "Ibam", "lattice_lengths_A": [6.008, 9.642, 5.851], "face": "(100)", "cells_in_the_ending": 1, "outer_planes_before_relaxing": "Se₂, Si₂ at 1.3 Å, Se₂ at 2.6 Å", "on_the_relaxed_bare_face": "each element's outermost atom lies at a depth of 0.0 Å for Se and 1.3 Å for Si", "hse06_gap_eV": 2.66, "r2scan_rvv10_gap_without_spin_orbit_coupling_eV": 2.04, "spin_orbit_coupling_included": true, "bare_ionisation_energy_eV": 6.21, "bare_electron_affinity_eV": 3.55}, "film": {"formula": "CuTe", "space_group": "Pmmn", "lattice_lengths_A": [3.195, 3.984, 7.101], "face": "(001)", "cells_in_the_ending": 1, "outer_planes_before_relaxing": "Te, Cu at 1.7 Å, Cu at 2.2 Å", "on_the_relaxed_bare_face": "each element's outermost atom lies at a depth of 0.0 Å for Te and 1.7 Å for Cu", "note": "The lattice lengths are the unstrained crystal's, and the bare levels the strained film's.", "bare_work_function_eV": 4.62}, "fit": "9 cells of CuTe(001) on 2 of SiSe₂(100), with [100] along [010], in 112.8 Å² and 144 atoms; the film is strained by +0.6% and −2.1% in the plane and +0.6% along its normal", "values": {"electron_barrier_eV": 1.04, "hole_barrier_eV": 1.62, "work_of_separation_J_per_m2": 0.14, "shortest_distance_across_A": 3.79, "interface_dipole_eV": 0.03}, "standard_errors": {}, "definitions": {"electron_barrier_eV": "The substrate's conduction edge less the Fermi level.", "hole_barrier_eV": "The Fermi level less the substrate's valence edge.", "work_of_separation_J_per_m2": "The energy to part the interface into two relaxed slabs, with the film still strained.", "shortest_distance_across_A": "The shortest distance between an atom of the substrate and one of the film.", "interface_dipole_eV": "How far joining raises the film's levels against the substrate's, from where a common vacuum level puts them."}, "search": ["the learned potential PET-MAD, with D3's dispersion, relaxed 32 placings, and has a work of separation of 0.15 J/m² for this one", "SiSe₂ ends, before relaxing and in one cell of its face, in Se₂, Si₂ at 1.3 Å, Se₂ at 2.6 Å", "CuTe ends, before relaxing and in one cell of its face, in Te, Cu at 1.7 Å, Cu at 2.2 Å"], "other_endings": [], "bonding": "shortest distance across 3.79 Å (Te–Se, the film's atom first); contacts within 1.17 times their covalent radii and 0.7 Å of both atoms' shortest: none", "structure": {"cell_A": [[0.0, 9.642, 0.0], [-11.702, 0.0, 0.0], [0.0, 0.0, 46.08]], "symbols": "Se Se Si Si Se Se Se Se Si Si Se Se Se Se Si Si Se Se Se Se Si Si Se Se Se Se Si Si Se Se Se Se Si Si Se Se Se Se Si Si Se Se Se Se Si Si Se Se Se Se Si Si Se Se Se Se Si Si Se Se Se Se Si Si Se Se Se Se Si Si Se Se Te Cu Cu Te Te Cu Cu Te Te Cu Cu Te Te Cu Cu Te Te Cu Cu Te Te Cu Cu Te Te Cu Cu Te Te Cu Cu Te Te Cu Cu Te Te Cu Cu Te Te Cu Cu Te Te Cu Cu Te Te Cu Cu Te Te Cu Cu Te Te Cu Cu Te Te Cu Cu Te Te Cu Cu Te Te Cu Cu Te", "substrate_atoms": 72, "positions_from_the_learned_potential_A": [[-11.69, 3.61, 7.09], [-2.92, 6.03, 7.11], [-1.45, 4.81, 8.37], [-4.38, 4.81, 8.37], [-11.69, 6.03, 9.63], [-2.91, 3.58, 9.61], [-2.93, 8.45, 10.16], [-0.0, 1.19, 10.16], [-4.39, 0.0, 11.45], [-1.46, 9.64, 11.45], [-2.93, 1.2, 12.72], [-5.85, 8.45, 12.72], [-5.85, 3.62, 13.16], [-2.93, 6.02, 13.16], [-1.46, 4.82, 14.44], [-4.39, 4.82, 14.44], [-5.85, 6.02, 15.73], [-2.93, 3.62, 15.73], [-2.93, 8.45, 16.17], [-5.85, 1.2, 16.17], [-4.39, 0.0, 17.45], [-1.46, 0.0, 17.45], [-2.93, 1.2, 18.73], [-5.85, 8.45, 18.73], [-5.85, 3.62, 19.17], [-2.93, 6.02, 19.17], [-1.46, 4.82, 20.45], [-4.39, 4.82, 20.44], [-5.85, 6.01, 21.73], [-2.93, 3.64, 21.73], [-2.89, 8.38, 22.34], [-5.84, 1.17, 22.18], [-4.44, 9.58, 23.49], [-1.51, 0.03, 23.61], [-3.06, 1.18, 24.83], [-5.95, 8.33, 24.65], [-5.84, 3.61, 7.09], [-8.77, 6.03, 7.11], [-7.3, 4.81, 8.37], [-10.23, 4.81, 8.37], [-5.84, 6.03, 9.63], [-8.76, 3.58, 9.61], [-8.78, 8.45, 10.16], [-5.85, 1.19, 10.16], [-10.24, 0.0, 11.45], [-7.31, 9.64, 11.45], [-8.78, 1.2, 12.72], [0.0, 8.45, 12.72], [0.0, 3.62, 13.16], [-8.78, 6.02, 13.16], [-7.31, 4.82, 14.44], [-10.24, 4.82, 14.44], [0.0, 6.02, 15.73], [-8.78, 3.62, 15.73], [-8.78, 8.45, 16.17], [0.0, 1.2, 16.17], [-10.24, 0.0, 17.45], [-7.31, 0.0, 17.45], [-8.78, 1.2, 18.73], [0.0, 8.45, 18.73], [0.0, 3.62, 19.17], [-8.78, 6.02, 19.17], [-7.32, 4.82, 20.44], [-10.24, 4.82, 20.44], [-0.0, 6.01, 21.73], [-8.78, 3.63, 21.73], [-8.9, 8.48, 22.22], [-0.09, 1.33, 22.39], [-10.27, 0.09, 23.54], [-7.36, 0.0, 23.42], [-8.73, 1.3, 24.69], [-11.69, 8.51, 24.86], [-3.6, 8.08, 38.99], [-1.65, 8.08, 37.29], [-3.6, 6.48, 36.81], [-1.65, 6.48, 35.12], [-3.61, 8.06, 31.99], [-1.65, 8.06, 30.31], [-3.6, 6.47, 29.81], [-1.65, 6.47, 28.1], [-11.4, 8.08, 38.99], [-9.45, 8.08, 37.29], [-11.4, 6.48, 36.81], [-9.45, 6.48, 35.12], [-11.4, 8.04, 32.0], [-9.45, 8.08, 30.3], [-11.4, 6.48, 29.79], [-9.45, 6.47, 28.09], [-7.5, 8.08, 38.99], [-5.55, 8.08, 37.29], [-7.5, 6.48, 36.81], [-5.55, 6.48, 35.12], [-7.5, 8.06, 31.98], [-5.55, 8.08, 30.28], [-7.5, 6.48, 29.8], [-5.54, 6.47, 28.11], [-3.6, 1.65, 38.99], [-1.65, 1.66, 37.29], [-3.6, 0.05, 36.81], [-1.65, 0.05, 35.12], [-3.6, 1.68, 31.99], [-1.65, 1.66, 30.3], [-3.59, 0.04, 29.84], [-1.64, 0.03, 28.16], [-11.4, 1.65, 38.99], [-9.45, 1.66, 37.29], [-11.4, 0.05, 36.81], [-9.45, 0.05, 35.12], [-11.4, 1.66, 31.99], [-9.45, 1.65, 30.29], [-11.4, 0.04, 29.85], [-9.47, 0.01, 28.14], [-7.5, 1.65, 38.99], [-5.55, 1.66, 37.29], [-7.5, 0.05, 36.81], [-5.55, 0.05, 35.12], [-7.5, 1.66, 31.98], [-5.55, 1.65, 30.3], [-7.5, 0.04, 29.82], [-5.54, 0.07, 28.13], [-3.6, 4.87, 38.99], [-1.65, 4.87, 37.29], [-3.6, 3.27, 36.81], [-1.65, 3.26, 35.12], [-3.6, 4.86, 31.97], [-1.65, 4.86, 30.27], [-3.6, 3.26, 29.79], [-1.64, 3.25, 28.1], [-11.4, 4.87, 38.99], [-9.45, 4.87, 37.29], [-11.4, 3.27, 36.81], [-9.45, 3.26, 35.12], [-11.4, 4.87, 31.97], [-9.45, 4.86, 30.27], [-11.4, 3.25, 29.81], [-9.46, 3.25, 28.11], [-7.5, 4.87, 38.99], [-5.55, 4.87, 37.29], [-7.5, 3.27, 36.81], [-5.55, 3.26, 35.12], [-7.5, 4.86, 31.97], [-5.55, 4.87, 30.27], [-7.5, 3.25, 29.8], [-5.55, 3.25, 28.09]], "relaxed_positions_A": [[-11.69, 3.61, 7.09], [-2.92, 6.03, 7.11], [-1.45, 4.81, 8.37], [-4.38, 4.81, 8.37], [-11.69, 6.03, 9.63], [-2.91, 3.58, 9.61], [-2.93, 8.45, 10.16], [-0.0, 1.19, 10.16], [-4.39, 0.0, 11.45], [-1.46, 9.64, 11.45], [-2.93, 1.2, 12.72], [-5.85, 8.45, 12.72], [-5.85, 3.62, 13.16], [-2.93, 6.02, 13.16], [-1.46, 4.82, 14.44], [-4.39, 4.82, 14.44], [-5.85, 6.02, 15.73], [-2.93, 3.62, 15.73], [-2.93, 8.45, 16.17], [-5.85, 1.2, 16.17], [-4.39, 0.0, 17.45], [-1.46, 0.0, 17.45], [-2.93, 1.2, 18.73], [-5.85, 8.45, 18.73], [-5.85, 3.62, 19.17], [-2.93, 6.02, 19.17], [-1.46, 4.82, 20.45], [-4.39, 4.82, 20.45], [-5.85, 6.01, 21.73], [-2.93, 3.64, 21.74], [-2.88, 8.38, 22.28], [-5.84, 1.18, 22.14], [-4.43, 9.59, 23.44], [-1.5, 0.03, 23.57], [-3.05, 1.19, 24.78], [-5.94, 8.34, 24.6], [-5.84, 3.61, 7.09], [-8.77, 6.03, 7.11], [-7.3, 4.81, 8.37], [-10.23, 4.81, 8.37], [-5.84, 6.03, 9.63], [-8.76, 3.58, 9.61], [-8.78, 8.45, 10.16], [-5.85, 1.19, 10.16], [-10.24, 0.0, 11.45], [-7.31, 9.64, 11.45], [-8.78, 1.2, 12.72], [0.0, 8.45, 12.72], [0.0, 3.62, 13.16], [-8.78, 6.02, 13.16], [-7.31, 4.82, 14.44], [-10.24, 4.82, 14.44], [0.0, 6.02, 15.73], [-8.78, 3.62, 15.73], [-8.78, 8.45, 16.17], [0.0, 1.2, 16.17], [-10.24, 0.0, 17.45], [-7.31, 0.0, 17.45], [-8.78, 1.2, 18.73], [0.0, 8.45, 18.73], [0.0, 3.62, 19.17], [-8.78, 6.02, 19.17], [-7.31, 4.82, 20.45], [-10.24, 4.82, 20.45], [-0.0, 6.01, 21.75], [-8.78, 3.64, 21.74], [-8.89, 8.46, 22.17], [-0.08, 1.32, 22.32], [-10.27, 0.08, 23.49], [-7.35, -0.0, 23.37], [-8.72, 1.29, 24.65], [-11.68, 8.51, 24.82], [-3.6, 8.07, 39.2], [-1.65, 8.08, 37.5], [-3.6, 6.47, 37.02], [-1.65, 6.47, 35.33], [-3.6, 8.06, 32.01], [-1.65, 8.06, 30.32], [-3.6, 6.47, 29.81], [-1.65, 6.47, 28.1], [-11.4, 8.07, 39.2], [-9.45, 8.08, 37.5], [-11.4, 6.47, 37.02], [-9.45, 6.47, 35.33], [-11.4, 8.05, 32.02], [-9.45, 8.07, 30.31], [-11.4, 6.47, 29.8], [-9.45, 6.47, 28.09], [-7.5, 8.07, 39.2], [-5.55, 8.08, 37.5], [-7.5, 6.47, 37.02], [-5.55, 6.47, 35.33], [-7.5, 8.06, 32.01], [-5.55, 8.07, 30.31], [-7.5, 6.48, 29.8], [-5.55, 6.47, 28.11], [-3.6, 1.65, 39.2], [-1.65, 1.65, 37.5], [-3.6, 0.05, 37.02], [-1.65, 0.04, 35.33], [-3.6, 1.67, 32.01], [-1.65, 1.66, 30.32], [-3.6, 0.04, 29.84], [-1.64, 0.04, 28.15], [-11.4, 1.65, 39.2], [-9.45, 1.65, 37.5], [-11.4, 0.05, 37.02], [-9.45, 0.04, 35.33], [-11.4, 1.66, 32.02], [-9.45, 1.65, 30.31], [-11.4, 0.03, 29.85], [-9.46, 0.03, 28.14], [-7.5, 1.65, 39.2], [-5.55, 1.65, 37.5], [-7.5, 0.05, 37.02], [-5.55, 0.04, 35.33], [-7.5, 1.66, 32.01], [-5.55, 1.65, 30.31], [-7.5, 0.04, 29.83], [-5.54, 0.05, 28.13], [-3.6, 4.86, 39.2], [-1.65, 4.86, 37.5], [-3.6, 3.26, 37.02], [-1.65, 3.25, 35.33], [-3.6, 4.86, 31.99], [-1.65, 4.86, 30.29], [-3.6, 3.25, 29.8], [-1.64, 3.25, 28.1], [-11.4, 4.86, 39.2], [-9.45, 4.86, 37.5], [-11.4, 3.26, 37.02], [-9.45, 3.25, 35.33], [-11.4, 4.86, 32.0], [-9.45, 4.86, 30.29], [-11.4, 3.25, 29.81], [-9.46, 3.25, 28.11], [-7.5, 4.86, 39.2], [-5.55, 4.86, 37.5], [-7.5, 3.26, 37.02], [-5.55, 3.25, 35.33], [-7.5, 4.86, 31.99], [-5.55, 4.86, 30.29], [-7.5, 3.25, 29.8], [-5.55, 3.25, 28.09]], "largest_force_eV_per_A": 0.01}, "notes_on_the_results": {"known_limit": "Against measurements of liquid metals on crystals with a gap, this method's works of separation did worse than predicting no change. They are those of ideal, clean faces, and can be many times the measured ones, above all on diamond, SiC and nitrides. Our DFT code often warns that a k-mesh, which is shifted off Γ, lacks the crystal's symmetry. For 107 bulk crystals with that warning, the HSE06 gaps were within 0.1 eV of VASP's. Its effect on the slabs is untested. "}, "run_times": ["structure search with the learned potential PET-MAD and D3 (144 atoms): 213 s on 16 vCPUs (AMD EPYC).", "r²SCAN+rVV10 potentials and edges of a bulk crystal in our DFT code (6 atoms): 6 s on 16 vCPUs (AMD EPYC).", "HSE06 band edges of a bulk crystal in our DFT code (6 atoms): 11 s on 16 vCPUs (AMD EPYC).", "r²SCAN+rVV10 relaxation of a slab in our DFT code, 3 runs (72 to 144 atoms): 37 to 829 s each on 16 vCPUs (AMD EPYC, Intel Xeon).", "r²SCAN+rVV10 single point of a slab in our DFT code, 3 runs (72 to 144 atoms): 147 to 904 s each on 16 vCPUs (Intel Xeon)."]}